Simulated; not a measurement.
{"formula": "La3Ga4Si6", "space_group": "P-3m1", "property": "plasma frequency and Fermi velocity", "method": {"name": "r²SCAN", "program": "The DFT code and BoltzTraP2 26.3.1", "known_error": "In our tests on 28 metals, its plasma frequencies missed the measured ones by 13% in the median and were mostly too high, most of all in the magnets Fe and FeSn, at 1.7 and 2.6 times the measured."}, "notes": ["BoltzTraP2 interpolated the bands from 1672 irreducible k-points. The sums over the Fermi surface are at 300 K, without spin–orbit coupling. The plasma frequency is Drude's, unscreened. All electrons are taken to have one mean free path λ, which isn't calculated. Correlations that make electrons heavier are left out."], "values": {"plasma_frequency_eV": 3.67, "rms_fermi_velocity_1e5_m_per_s": 4.89, "resistivity_times_mean_free_path_1e-16_ohm_m2": 20.9, "lowest_plasma_frequency_eV": 1.47, "highest_plasma_frequency_eV": 4.38, "resistivity_times_mean_free_path_along_best_axis_1e-16_ohm_m2": 15.2, "resistivity_times_mean_free_path_along_worst_axis_1e-16_ohm_m2": 80.7}, "structure": {"cell": {"a": 4.235, "c": 18.189}, "sites": [["La", "1a", 0, 0, 0], ["La", "2c", 0, 0, 0.3839], ["Ga", "2d", "1/3", "2/3", 0.1347], ["Ga", "2d", "1/3", "2/3", 0.7537], ["Si", "2d", "1/3", "2/3", 0.2733], ["Si", "2d", "1/3", "2/3", 0.5041], ["Si", "2d", "1/3", "2/3", 0.8934]], "relaxed_in": "r²SCAN", "starting_structure": "a guess, made by putting other elements into another crystal's structure, and relaxing or resizing it with learned potentials"}, "ground_state": {"method": "r²SCAN", "program": "dft", "energy_above_hull_meV_per_atom": 103, "magnetic_order": "none"}, "notes_on_the_results": {"notes": ["The plasma frequency is 4.38 eV in the ab plane and 1.47 along c, with a root mean square of 3.67. On their own k-mesh, these sums have 0.47 states per eV and atom at the Fermi level.", "The resistivity times λ is 15.2 × 10⁻¹⁶ Ω m² in the ab plane and 80.7 along c, with a harmonic mean of 20.9."]}, "run_times": {"this_property": ["r²SCAN single point with band energies, 9 runs (13 atoms, 225 k-points): from 10 s (bands at 38 k-points) to 69 s (bands at 1,672 k-points) on 16 vCPUs (AMD EPYC), summing to 4.5 min.", "BoltzTraP2, band interpolation and Boltzmann transport, 5 runs (13 atoms, 6 bands): from 3 s (38 irreducible k-points) to 23 s (1,672 irreducible k-points) on 4 vCPUs, summing to 42 s.", "Together these used 75 vCPU-minutes."]}}